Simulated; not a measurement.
{"property": "how strain changes a point defect's energies", "host": "germanium", "formula": "Ge", "defect": "P on a site of Ge paired with P on a site of Ge", "symbol": "P_Ge–P_Ge", "method": "Plane-wave PAW DFT, in a supercell of 256 sites with one k-point away from Γ, Gaussian smearing of 0.01 eV and no symmetry, at 0 K and without vibrations, dispersion or spin–orbit coupling. Each charge starts from its own lowest site, structure and spin, which a search of many sites, rebonded shapes and random moves had found in r²SCAN and HSE06, without strain and with an older build. HSE06 relaxed the atoms to 0.005 eV/Å without strain, and to 0.01 at each strain of the series. DD-r²SCAN and r²SCAN each moved the atoms again, without strain. Each method has its own lattice and elastic constants, and its cutoff's middle is 390 eV in HSE06, 450 eV in DD-r²SCAN and 450 eV in r²SCAN. DD-r²SCAN is a dielectric-dependent global hybrid on r²SCAN, whose 5.8% of exact exchange is the inverse of r²SCAN's optical permittivity. Each relaxed cell was searched for lower electronic states, with an open shell's net spin held. A strained one starts from the unstrained structure and magnetic order, so another form may come lower under strain. Dipoles come from the stress less the perfect supercell's, averaged over the defect's own symmetry. Charged formation energies have Kumagai and Oba's correction, with r²SCAN's static permittivity and its slope in the strain. Their dipoles take the band edge's own slope, in place of the program's estimated offset.", "known_error": "Against measurements, and as a share of their mean size, HSE06 missed the volumes of 12 dopants in Si, Ge, GaAs and diamond by 20% on average, the pressure shifts of 16 levels in Si, Ge, GaAs and InP by 19%, and the traceless dipoles of 6 defects in Si and diamond by 26%, with every clear sign right. Most of those levels' shifts are largely the band's own. No other host was checked, and so no oxide or nitride.", "definitions": "Strain and stress are positive in tension. The conventional cell's a lies along x and its b in the plane of x and y, and tensors are listed as xx, yy, zz, yz, xz and xy. The elastic dipole is minus the formation energy's slope in the strain, with the atoms' chemical potentials fixed. The relaxation volume is that energy's slope in the pressure, where 1 Å³ is 6.24 meV/GPa. It's the crystal's change of volume at a fixed number of sites. An atom's listed neighbours are only its nearest, and may leave out bonds that are over about a tenth longer. A charged defect's values depend on where its electrons go, and have the Fermi level tied to the valence band's top unless they name the conduction band. Where a strain splits either edge, dipoles and slopes take its mean, while the series takes the highest valence state and the lowest conduction one. Germanium's gap and conduction edge are taken at L, as in the real crystal, though a method can put Γ lower. Under biaxial strain the crystal is a film on the named plane with a free face, and under uniaxial stress a bar along the named direction with free sides, both by linear elasticity. Slopes are for the printed orientation under each equivalent plane or direction. The series takes at each sign the one that lowers the energy most, as if the defect could turn. Each charge is oriented and turned by itself, so the difference of two charges' printed slopes needn't be a level's.", "notes": ["In this host relaxation volumes, and the slopes that follow from them, depend on the supercell's size. In r²SCAN a larger supercell changed 9 of 13 tested states' relaxation volumes in this host by 12 to 36%.", "At the charge +2: In the search this pair lay above its separated parts at every Fermi level, so it isn't bound, and would last only while they can't move.", "At the charge +1: In the search this pair lay above its separated parts at every Fermi level, so it isn't bound, and would last only while they can't move."], "host_crystal": {"space_group": "Fd-3m", "a_b_c_Å": {"HSE06": [5.686, 5.686, 5.686], "DD-r²SCAN": [5.667, 5.667, 5.667], "r²SCAN": [5.676, 5.676, 5.676]}, "volume_per_atom_Å3": {"HSE06": 22.98, "DD-r²SCAN": 22.75, "r²SCAN": 22.86}, "bulk_modulus_GPa": {"HSE06": 72, "DD-r²SCAN": 74, "r²SCAN": 72}, "elastic_constants_in_HSE06_GPa": {"C11": 128, "C12": 44, "C44": 68}, "band_gap_eV": {"HSE06": 0.74, "DD-r²SCAN": 0.67, "r²SCAN": 0.43}, "gap_under_pressure_meV_per_GPa": {"HSE06": 50.6, "DD-r²SCAN": 48.3, "r²SCAN": 46.5}, "dipole_to_add_per_unit_charge_for_the_conduction_band_in_HSE06_eV": [3.7, 3.7, 3.7, 0.0, 0.0, 0.0]}, "states": [{"charge": 2, "net_spin_μB": 0, "structure_in_HSE06": {"point_group_within_0.04_Å": "-3m", "in_words": "One P has 1 P at 2.31 Å and 3 Ge at 2.46 Å, and lies on a site of Ge, which in the perfect crystal has 4 neighbours at a mean 2.46 Å. A second has the same distances.", "nearest_atoms_Å": ["P -0.67 -0.67 0.67", "P 0.67 0.67 -0.67", "Ge 0.72 -2.11 2.11", "Ge 2.11 -0.72 -2.11", "Ge -2.11 0.72 2.10", "Ge -0.72 2.11 -2.11", "Ge -2.11 -2.11 -0.72", "Ge 2.11 2.11 0.72"]}, "Bader_charges_and_volumes_in_HSE06": "P -0.48 e and 24.1 Å³; P -0.48 e and 24.1 Å³", "elastic_dipole_eV": {"HSE06": [-2.5, -2.5, -2.5, 0.1, 0.1, -0.1], "DD-r²SCAN": [-2.0, -2.0, -2.0, 0.1, 0.1, -0.1], "r²SCAN": [-1.8, -1.8, -1.8, 0.0, 0.0, 0.0]}, "relaxation_volume_Å3": {"HSE06": -5.5, "DD-r²SCAN": -4.4, "r²SCAN": -4.1}, "relaxation_volume_with_the_Fermi_level_at_the_conduction_band_Å3": {"HSE06": 10.7, "DD-r²SCAN": 11.0, "r²SCAN": 10.8}, "slopes_of_the_formation_energy": {"meV_per_%_of_biaxial_strain": {"(0 0 1), (0 1 0), (1 0 0)": {"HSE06": 32, "DD-r²SCAN": 27, "r²SCAN": 24}}, "meV_per_%_of_strain_under_uniaxial_stress": {"[1 1 0], [1 0 -1], [0 1 -1]": {"HSE06": 17, "DD-r²SCAN": 14, "r²SCAN": 12}, "[1 -1 0], [0 1 1], [1 0 1]": {"HSE06": 15, "DD-r²SCAN": 13, "r²SCAN": 11}}}}, {"charge": 1, "net_spin_μB": 1, "structure_in_HSE06": {"point_group_within_0.04_Å": "-3m", "in_words": "One P has 3 Ge at 2.39 Å and 1 P at 2.72 Å, and lies on a site of Ge, which in the perfect crystal has 4 neighbours at a mean 2.46 Å. A second has the same distances. The largest moments, in μB, are 0.27 on P and 0.27 on P.", "nearest_atoms_Å": ["P -0.79 0.78 0.78", "P 0.79 -0.78 -0.78", "Ge -2.14 2.14 -0.64", "Ge 2.14 -2.14 0.64", "Ge -2.14 -0.64 2.14", "Ge 0.64 2.14 2.14", "Ge -0.64 -2.14 -2.14", "Ge 2.14 0.64 -2.14"]}, "Bader_charges_and_volumes_in_HSE06": "P -0.57 e and 25.3 Å³; P -0.57 e and 25.3 Å³", "elastic_dipole_eV": {"HSE06": [-1.9, -1.9, -1.9, 3.5, -3.5, -3.5], "DD-r²SCAN": [-1.4, -1.4, -1.4, 3.6, -3.6, -3.6], "r²SCAN": [-1.3, -1.3, -1.3, 3.5, -3.5, -3.5]}, "relaxation_volume_Å3": {"HSE06": -4.1, "DD-r²SCAN": -3.1, "r²SCAN": -2.8}, "relaxation_volume_with_the_Fermi_level_at_the_conduction_band_Å3": {"HSE06": 4.0, "DD-r²SCAN": 4.6, "r²SCAN": 4.6}, "slopes_of_the_formation_energy": {"meV_per_%_of_biaxial_strain": {"(0 0 1), (0 1 0), (1 0 0)": {"HSE06": 24, "DD-r²SCAN": 19, "r²SCAN": 17}}, "meV_per_%_of_strain_under_uniaxial_stress": {"[1 1 0], [1 0 1], [0 1 -1]": {"HSE06": 48, "DD-r²SCAN": 46, "r²SCAN": 44}, "[1 -1 0], [1 0 -1], [0 1 1]": {"HSE06": -24, "DD-r²SCAN": -28, "r²SCAN": -28}}}}, {"charge": 0, "net_spin_μB": 0, "structure_in_HSE06": {"point_group_within_0.04_Å": "-3m", "in_words": "One P has 3 Ge at 2.34 Å, and lies 0.25 Å from a site of Ge, which in the perfect crystal has 4 neighbours at a mean 2.46 Å. A second has the same distances.", "nearest_atoms_Å": ["P -0.85 0.85 0.85", "P 0.85 -0.86 -0.85", "Ge -2.17 2.17 -0.57", "Ge 2.17 -2.17 0.57", "Ge -2.17 -0.57 2.17", "Ge 0.57 2.17 2.17", "Ge -0.57 -2.17 -2.17", "Ge 2.17 0.57 -2.17"]}, "Bader_charges_and_volumes_in_HSE06": "P -0.65 e and 25.9 Å³; P -0.65 e and 25.9 Å³", "elastic_dipole_eV": {"HSE06": [-0.8, -0.8, -0.8, 6.5, -6.5, -6.5], "DD-r²SCAN": [-0.3, -0.3, -0.3, 6.5, -6.5, -6.5], "r²SCAN": [-0.1, -0.1, -0.1, 6.3, -6.3, -6.3]}, "relaxation_volume_Å3": {"HSE06": -1.7, "DD-r²SCAN": -0.7, "r²SCAN": -0.1}, "slopes_of_the_formation_energy": {"meV_per_%_of_biaxial_strain": {"(0 0 1), (0 1 0), (1 0 0)": {"HSE06": 10, "DD-r²SCAN": 4, "r²SCAN": 1}}, "meV_per_%_of_strain_under_uniaxial_stress": {"[1 1 0], [1 0 1], [0 1 -1]": {"HSE06": 71, "DD-r²SCAN": 68, "r²SCAN": 64}, "[1 -1 0], [1 0 -1], [0 1 1]": {"HSE06": -61, "DD-r²SCAN": -64, "r²SCAN": -64}}}}], "levels": [{"transition": "(+2/+1)", "notes": ["In r²SCAN it lies outside the gap."], "above_the_valence_band_eV": {"HSE06": 0.19, "DD-r²SCAN": 0.07, "r²SCAN": -0.04}, "growth_of_its_distance_from_the_valence_band_meV_per_GPa": {"HSE06": 8, "DD-r²SCAN": 8, "r²SCAN": 8}, "growth_of_its_distance_from_the_conduction_band_meV_per_GPa": {"HSE06": 42, "DD-r²SCAN": 40, "r²SCAN": 39}}, {"transition": "(+1/0)", "above_the_valence_band_eV": {"HSE06": 0.3, "DD-r²SCAN": 0.28, "r²SCAN": 0.15}, "growth_of_its_distance_from_the_valence_band_meV_per_GPa": {"HSE06": 15, "DD-r²SCAN": 15, "r²SCAN": 17}, "growth_of_its_distance_from_the_conduction_band_meV_per_GPa": {"HSE06": 35, "DD-r²SCAN": 33, "r²SCAN": 30}}], "agreement_of_the_methods": "Each of the defect's volumes and slopes has 3 methods. Of the 18 that aren't close to zero, they agree on every sign, and their range is a median 15% of the largest size. They agree on the order of the charges' volumes.", "series_in_HSE06": {"hydrostatic_pressure": {"volume_change_%": [-1.5, 0.0, 1.5], "pressure_GPa": [1.13, 0.0, -1.04], "band_gap_eV": [0.796, 0.74, 0.686], "charge_+2": {"change_in_formation_energy_meV": [-40, 0, 37], "the_same_at_the_conduction_band_meV": [71, 0, -72], "mean_distance_from_P_to_its_1_nearest_P_Å": [2.297, 2.306, 2.314]}, "charge_+1": {"change_in_formation_energy_meV": [-30, 0, 27], "the_same_at_the_conduction_band_meV": [26, 0, -27], "mean_distance_from_P_to_its_3_nearest_Ge_Å": [2.378, 2.388, 2.399]}, "charge_0": {"change_in_formation_energy_meV": [-13, 0, 10], "mean_distance_from_P_to_its_3_nearest_Ge_Å": [2.331, 2.342, 2.353]}, "(+2/+1)_above_the_valence_band_eV": [0.197, 0.186, 0.176], "(+1/0)_above_the_valence_band_eV": [0.318, 0.302, 0.284]}, "biaxial_strain_on_(0 0 1)_unless_another_is_named": {"strain_%": [-2.0, -1.0, 0.0, 1.0, 2.0], "stress_GPa": [-3.05, -1.47, 0.0, 1.36, 2.62], "volume_change_per_unit_strain": 1.3, "band_gap_eV": [0.715, 0.735, 0.74, 0.598, 0.45], "rise_of_the_valence_top_beyond_its_mean_slope_meV": [101, 48, 0, 91, 179], "what_spin–orbit_coupling_would_add_to_that_rise_meV": [1, 0, 0, -35, -54], "charge_+2": {"change_in_formation_energy_meV": [122, 60, 0, 212, 411], "the_same_at_the_conduction_band_meV": [71, 49, 0, -73, -170], "mean_distance_from_P_to_its_1_nearest_P_Å": [2.289, 2.298, 2.306, 2.314, 2.322]}, "charge_+1": {"change_in_formation_energy_meV": [24, 17, 0, 109, 205], "the_same_at_the_conduction_band_meV": [-1, 12, 0, -33, -85], "mean_distance_from_P_to_its_3_nearest_Ge_Å": [2.37, 2.379, 2.388, 2.398, 2.408]}, "charge_0": {"change_in_formation_energy_meV": [-70, -22, 0, -1, -20], "mean_distance_from_P_to_its_3_nearest_Ge_Å": [2.327, 2.334, 2.342, 2.352, 2.364]}, "(+2/+1)_above_the_valence_band_eV": [0.089, 0.144, 0.186, 0.084, -0.02], "notes": ["At +2%, (+2/+1) lies in the valence band, so the charge +2 isn't stable in the gap there, though the supercell holds it."], "(+1/0)_above_the_valence_band_eV": [0.207, 0.263, 0.302, 0.191, 0.076]}, "uniaxial_stress_along_[1 1 0]_unless_another_is_named": {"strain_%": [-1.0, 0.0, 1.0], "stress_GPa": [-1.42, 0.0, 1.35], "volume_change_per_unit_strain": 0.64, "band_gap_eV": [0.639, 0.74, 0.616], "rise_of_the_valence_top_beyond_its_mean_slope_meV": [68, 0, 44], "what_spin–orbit_coupling_would_add_to_that_rise_meV": [-27, 0, -12], "charge_+2": {"direction": ["[1 1 0]", null, "[1 -1 0]"], "change_in_formation_energy_meV": [117, 0, 101], "the_same_at_the_conduction_band_meV": [-86, 0, -148], "mean_distance_from_P_to_its_1_nearest_P_Å": [2.297, 2.306, 2.305]}, "charge_+1": {"direction": ["[1 1 0]", null, "[1 -1 0]"], "change_in_formation_energy_meV": [18, 0, 14], "the_same_at_the_conduction_band_meV": [-83, 0, -110], "mean_distance_from_P_to_its_3_nearest_Ge_Å": [2.381, 2.388, 2.391]}, "charge_0": {"direction": ["[1 1 0]", null, "[1 -1 0]"], "change_in_formation_energy_meV": [-73, 0, -71], "mean_distance_from_P_to_its_3_nearest_Ge_Å": [2.336, 2.342, 2.345]}, "(+2/+1)_above_the_valence_band_eV": [0.087, 0.186, 0.1], "(+1/0)_above_the_valence_band_eV": [0.21, 0.302, 0.216]}}, "run_times": ["HSE06 relaxation and search for lower states of the perfect supercell, in the DFT code (256 atoms): 84 s on one H200.", "HSE06 relaxation and search for lower states, in the DFT code, 3 runs (256 atoms): 85 to 99 s each on one H200.", "HSE06 relaxations and searches for lower states under strain of the perfect supercell, in the DFT code, 4 runs (256 atoms): 146 to 266 s each on one H200.", "HSE06 relaxations and searches for lower states under strain, in the DFT code, 3 runs (256 atoms): 611 to 643 s each on one H200.", "DD-r²SCAN relaxation and search for lower states of the perfect supercell, in the DFT code (256 atoms): 108 s on one H200.", "DD-r²SCAN relaxation and search for lower states, in the DFT code, 3 runs (256 atoms): 97 to 109 s each on one H200.", "r²SCAN relaxation and search for lower states of the perfect supercell, in the DFT code (256 atoms): 252 s on 32 vCPUs (AMD EPYC).", "r²SCAN relaxation and search for lower states, in the DFT code, 3 runs (256 atoms): 343 to 827 s each on 32 vCPUs (AMD EPYC, Intel Xeon)."]}